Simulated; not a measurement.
{"formula": "Y2CoIr3", "space_group": "R-3m", "property": "magnetic ground state among collinear orders", "method": {"name": "r²SCAN", "program": "our DFT code", "known_error": "On metals of V to Ni other than oxides and halides in our tests, it told rightly whether a magnet has a net moment or is an antiferromagnet in 82 of 96, made strong magnets' net moments 14% too large on average, and gave moments to 13 of 22 that have no magnetic order. Its competing phases and elements may have used any of our builds. Put on one zero, their energies agreed within 0.13 meV per atom in nine of ten, but about one magnetic run in fifty ended in another state."}, "notes": ["The moments are spins alone, and a site's is that within a sphere whose radius is about 0.4 of its atom's shortest bond.", "The values with spin–orbit coupling rest on a further run, with no atom moved and the spins started along c. All the others leave it out.", "Plain r²SCAN's moments in the antiferromagnetic metals that we tested were about right where the measured ones are large, but 1 to 2 μB too high where those are about 2 μB or less. Plain r²SCAN also gives moments, small or large, to many metals that have no magnetic order."], "caution": "Some of these results are doubtful; see the notes after them.", "structure": {"cell": {"a": 5.405, "c": 12.28}, "sites": [["Y", "6c", 0, 0, 0.3733], ["Co", "3a", 0, 0, 0], ["Ir", "9d", 0.5, 0, 0.5]], "relaxed_in": "r²SCAN", "starting_structure": "a guess, made by putting other elements into another crystal's structure, and relaxing or resizing it with learned potentials"}, "values": {"magnetic_order": "antiferromagnetic", "kind_of_order_is_decided_in_this_method": true, "net_moment_μB_per_formula_unit": 0.0, "site_moments_μB": {"Co": [1.74, -1.74], "Ir": [0.12, -0.12, 0.0]}, "with_spin_orbit": {"sizes_of_spin_moments_μB": {"Co": 1.74}}, "without_it_on_the_same_k_points": {"sizes_of_spin_moments_μB": {"Co": 1.75}}, "list_of_orders": [{"order": "the ground state's order (spins opposed in 1/3 of the Co–Co pairs at 5.14 Å)", "energy_meV_per_magnetic_atom": -8.2}, {"order": "parallel spins", "energy_meV_per_magnetic_atom": 0}, {"order": "spins opposed in 2/3 of the Co–Co pairs at 5.14 Å", "energy_meV_per_magnetic_atom": 20}, {"order": "spins opposed in all of the Co–Co pairs at 5.14 Å", "energy_meV_per_magnetic_atom": 35}]}, "ground_state": {"method": "r²SCAN", "program": "our DFT code", "energy_above_hull_meV_per_atom": 0}, "repeats": [{"of": "relaxation and ground state", "report": ["VASP relaxed Y₂CoIr₃ again in r²SCAN, from our DFT code's structure but with its own starting spins, with VASP's own PAW files and energies of the elements. Our DFT code's values are in brackets.", "It has space group R-3m, with a = 5.406 Å (5.405 Å), c = 12.273 Å (12.280 Å).", "Formation energy: −0.738 eV per atom (−0.738).", "Volume: 17.26 Å³ per atom (17.26).", "Gap: 0.00 eV (0.00).", "Net moment: 1.56 μB per formula unit (0.00).", "Largest site moment: 1.64 μB (1.74).", "Magnetism: ferromagnetic, with a net moment of 1.56 μB per formula unit (μ₀M = 0.175 T). The moments within atomic spheres, whose radii are about 0.4 of each atom's shortest bond and so grow with it, are Y −0.05, Co 1.64, Ir 0.08 μB.", "This is the lowest state found from six collinear starts. On the structure relaxed from parallel spins, rougher runs with fewer k-points give the states these energies in meV per Co, by the share of Co–Co pairs that are opposed: parallel, 0; half at 5.15 Å, +15.0; 2/3 at 5.15 Å, +20; all at 5.15 Å, +34. With each relaxed and with the full k-points, the best other state of short period (2/3 at 5.15 Å) lies 21 meV per Co higher. An order that turns over less often, as with two layers up and two down, or unevenly, as with one spin in four, lies closer to parallel spins, at +12.6 meV per Co with the full k-points, but isn't counted as the best other state. The list leaves out the state without moments, which lies at +304."], "run_times": {"this_calculation": ["VASP, r²SCAN single point, 5 runs (6 atoms, light settings): from 2.2 min (50 k-points, spin-polarised) to 48 min (7×7×7 k-mesh, spin-polarised) on 4 vCPUs (AMD EPYC), summing to 2.2 h.", "VASP, r²SCAN single point, 7 runs (spin-polarised): from 7.3 min (12 atoms, 200 k-points, light settings) to 51 min (24 atoms, 128 k-points) on 16 vCPUs, summing to 2.8 h.", "The learned potential PET-OMat, finite-difference Hessian to precondition DFT's relaxation, 5 runs: from 8 s (6 atoms) to 12 s (12 atoms) on 4 vCPUs, summing to 52 s.", "VASP, r²SCAN relaxation, 3 runs (spin-polarised): from 15 min (12 atoms, 96 k-points, 3 steps) to 35 min (6 atoms, 8×8×8 k-mesh, 2 steps) on 16 vCPUs, summing to 71 min.", "VASP, r²SCAN relaxation, 2 runs (spin-polarised, 2 steps): 24 min (12 atoms, 256 k-points) and 40 min (24 atoms, 128 k-points) on 32 vCPUs (AMD EPYC).", "VASP, r²SCAN single point with band energies, 3 runs (6 atoms, 8×8×8 k-mesh, bands at 116 k-points, spin-polarised): 36 to 77 min each on 16 vCPUs, summing to 2.8 h.", "Together these used 150 vCPU-hours."]}}], "notes_on_the_results": {"notes": ["By their coarse meshes of k-points, the list's energies can be several meV off.", "Spins are opposed in 1/3 of the Co–Co pairs at 5.15 Å and in 2/3 at 5.41 Å. The spins form alternating (101) layers, 4.4 Å apart.", "This is the lowest state found from five collinear starts. The list's distances and energies, per Co, are from rougher runs with fewer k-points, on the structure relaxed from parallel spins. With the two compared states relaxed and with the full k-points, this state lies 11.0 meV per Co below parallel spins. The list leaves out the state without moments, which lies at +303.", "In its magnetic order, a distortion strains the crystal by up to 0.3%, which is averaged out in the structure that is given."]}}